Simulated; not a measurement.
{"property": "how strain changes a point defect's energies", "host": "wurtzite AlN", "formula": "AlN", "defect": "Al on a site of N", "symbol": "Al_N", "method": "Plane-wave PAW DFT, in a supercell of 300 sites with one k-point at Γ, Gaussian smearing of 0.01 eV and no symmetry, at 0 K and without vibrations, dispersion or spin–orbit coupling. Each charge starts from its own lowest site, structure and spin, which a search of many sites, rebonded shapes and random moves had found in r²SCAN and HSE06, without strain. HSE06 relaxed the atoms to 0.005 eV/Å without strain, and to 0.01 at each strain of the series. DD-r²SCAN and r²SCAN each moved the atoms again, without strain. Each method has its own lattice and elastic constants, and its cutoff's middle is 510 eV in HSE06, 570 eV in DD-r²SCAN and 570 eV in r²SCAN. DD-r²SCAN is a dielectric-dependent global hybrid on r²SCAN, whose 23.6% of exact exchange is the inverse of r²SCAN's optical permittivity. G₀W₀ gives only the slope of the host's gap, on r²SCAN's orbitals and lattice and among 6×6×2 k-points, and warned that its gap or screening isn't converged. Each relaxed cell was searched for lower electronic states, with an open shell's net spin held. A strained one starts from the unstrained structure and magnetic order, so another form may come lower under strain. Dipoles come from the stress less the perfect supercell's, averaged over the defect's own symmetry. Charged formation energies have Kumagai and Oba's correction, with r²SCAN's static permittivity and its slope in the strain. Their dipoles take the band edge's own slope, in place of the program's estimated offset.", "known_error": "Against measurements, and as a share of their mean size, HSE06 missed the volumes of 12 dopants in Si, Ge, GaAs and diamond by 20% on average, the pressure shifts of 16 levels in Si, Ge, GaAs and InP by 19%, and the traceless dipoles of 6 defects in Si and diamond by 26%, with every clear sign right. Most of those levels' shifts are largely the band's own. No other host was checked, and so no oxide or nitride.", "definitions": "Strain and stress are positive in tension. The conventional cell's a lies along x and its b in the plane of x and y, and tensors are listed as xx, yy, zz, yz, xz and xy. The elastic dipole is minus the formation energy's slope in the strain, with the atoms' chemical potentials fixed. The relaxation volume is that energy's slope in the pressure, where 1 Å³ is 6.24 meV/GPa. It's the crystal's change of volume at a fixed number of sites. An atom's listed neighbours are only its nearest, and may leave out bonds that are over about a tenth longer. A charged defect's values depend on where its electrons go, and have the Fermi level tied to the valence band's top unless they name the conduction band. Where a strain splits either edge, dipoles and slopes take its mean, while the series takes the highest valence state and the lowest conduction one. Under biaxial strain the crystal is a film on the named plane with a free face, and under uniaxial stress a bar along the named direction with free sides, both by linear elasticity. Planes or directions that are alike in HSE06 are listed apart where another method tells them apart. They may be alike only by chance. Otherwise that method's state has less symmetry, or a slight distortion was averaged away in HSE06, and then which of them is singled out is arbitrary. Slopes are for the printed orientation under each equivalent plane or direction. The series takes at each sign the one that lowers the energy most, as if the defect could turn. Each charge is oriented and turned by itself, so the difference of two charges' printed slopes needn't be a level's. The values hold only for the printed form and its copies under the host's symmetry. Any form on an unlike site or along an unlike bond (basal instead of along c, or the reverse) wasn't strained, though it can lie close in energy and have slopes of the other sign.", "notes": ["By the search it can also take the charge -2, +2 and +4, at which it wasn't strained.", "At a biaxial strain of +2% in HSE06, the charge 0 may have changed its form, as its energy is 119 meV lower than the stresses account for."], "host_crystal": {"space_group": "P6_3mc", "a_b_c_Å": {"HSE06": [3.105, 3.105, 4.968], "DD-r²SCAN": [3.094, 3.094, 4.951], "r²SCAN": [3.107, 3.107, 4.979]}, "volume_per_atom_Å3": {"HSE06": 10.37, "DD-r²SCAN": 10.26, "r²SCAN": 10.41}, "bulk_modulus_GPa": {"HSE06": 212, "DD-r²SCAN": 220, "r²SCAN": 210}, "elastic_constants_in_HSE06_GPa": {"C11": 406, "C12": 140, "C13": 110, "C33": 381, "C44": 123, "C66": 133}, "band_gap_eV": {"HSE06": 5.62, "DD-r²SCAN": 6.79, "r²SCAN": 4.91}, "gap_under_pressure_meV_per_GPa": {"HSE06": 43.7, "DD-r²SCAN": 43.8, "r²SCAN": 42.1, "G₀W₀": 47.5}, "dipole_to_add_per_unit_charge_for_the_conduction_band_in_HSE06_eV": [12.2, 12.2, 4.4, 0.0, 0.0, 0.0]}, "states": [{"charge": 1, "net_spin_μB": 3, "structure_in_HSE06": {"point_group_within_0.04_Å": "3m", "in_words": "One Al has 4 Al at 2.37 to 2.39 Å, and lies 0.35 Å from a site of N, which in the perfect crystal has 4 neighbours at a mean 1.89 Å. The host's other largest moves are Al by 0.84 Å, Al by 0.35 Å, Al by 0.35 Å and Al by 0.35 Å. The largest moments, in μB, are 0.96 on Al, 0.24 on Al, 0.24 on Al and 0.24 on Al.", "nearest_atoms_Å": ["Al 0.00 0.00 0.00", "Al 0.00 -2.11 1.08", "Al 1.82 1.05 1.08", "Al -1.82 1.05 1.08", "Al 0.00 0.00 -2.39"]}, "elastic_dipole_eV": {"HSE06": [21.1, 21.1, 28.3, 0.0, 0.0, 0.0], "DD-r²SCAN": [21.8, 21.8, 29.0, 0.0, 0.0, 0.0], "r²SCAN": [21.2, 21.2, 28.4, 0.0, 0.0, 0.0]}, "relaxation_volume_Å3": {"HSE06": 18.0, "DD-r²SCAN": 17.8, "r²SCAN": 18.3}, "relaxation_volume_with_the_Fermi_level_at_the_conduction_band_Å3": {"HSE06": 25.0, "DD-r²SCAN": 24.8, "r²SCAN": 25.0}, "slopes_of_the_formation_energy": {"meV_per_%_of_biaxial_strain": {"(0 0 1)": {"HSE06": -259, "DD-r²SCAN": -271, "r²SCAN": -267}}, "meV_per_%_of_strain_under_uniaxial_stress": {"[1 0 0], [1 1 0], [0 1 0]": {"HSE06": -92, "DD-r²SCAN": -97, "r²SCAN": -95}}}}, {"charge": 0, "net_spin_μB": 2, "structure_in_HSE06": {"point_group_within_0.04_Å": "3m", "in_words": "One Al has 4 Al at 2.29 to 2.32 Å, and lies 0.21 Å from a site of N, which in the perfect crystal has 4 neighbours at a mean 1.89 Å. The host's other largest moves are Al by 0.60 Å, Al by 0.37 Å, Al by 0.37 Å and Al by 0.37 Å. The largest moments, in μB, are 0.63 on Al, 0.22 on Al, 0.21 on Al and 0.21 on Al.", "nearest_atoms_Å": ["Al 0.00 0.00 0.00", "Al 0.00 -0.01 -2.29", "Al 1.82 1.05 0.98", "Al -1.82 1.05 0.98", "Al 0.00 -2.11 0.98"]}, "elastic_dipole_eV": {"HSE06": [24.0, 24.0, 30.9, 0.0, 0.0, 0.0], "DD-r²SCAN": [25.0, 25.0, 31.6, 0.0, 0.0, 0.0], "r²SCAN": [24.3, 24.3, 30.6, 0.0, 0.0, 0.0]}, "relaxation_volume_Å3": {"HSE06": 20.1, "DD-r²SCAN": 20.0, "r²SCAN": 20.4}, "slopes_of_the_formation_energy": {"meV_per_%_of_biaxial_strain": {"(0 0 1)": {"HSE06": -301, "DD-r²SCAN": -322, "r²SCAN": -317}}, "meV_per_%_of_strain_under_uniaxial_stress": {"[1 0 0], [1 1 0], [0 1 0]": {"HSE06": -107, "DD-r²SCAN": -115, "r²SCAN": -113}}}}, {"charge": -1, "net_spin_μB": 1, "structure_in_HSE06": {"point_group_within_0.04_Å": "m", "in_words": "One Al has 4 Al at 2.24 to 2.27 Å, and lies on a site of N, which in the perfect crystal has 4 neighbours at a mean 1.89 Å. The host's other largest moves are Al by 0.48 Å, Al by 0.37 Å, Al by 0.33 Å and Al by 0.33 Å. The largest moments, in μB, are 0.31 on Al, 0.15 on Al and 0.14 on Al.", "nearest_atoms_Å": ["Al 0.00 0.00 0.00", "Al -0.01 -2.07 0.86", "Al 1.75 1.17 0.85", "Al -1.76 1.16 0.86", "Al 0.00 0.05 -2.27"]}, "Bader_charges_and_volumes_in_HSE06": "Al +0.82 e and 11.7 Å³", "elastic_dipole_eV": {"HSE06": [27.9, 35.7, 24.8, -0.6, 0.0, 0.0], "DD-r²SCAN": [29.3, 37.2, 25.3, -0.6, 0.0, 0.0], "r²SCAN": [29.7, 34.7, 23.9, 0.0, -0.6, 2.1]}, "relaxation_volume_Å3": {"HSE06": 22.1, "DD-r²SCAN": 22.0, "r²SCAN": 22.2}, "relaxation_volume_with_the_Fermi_level_at_the_conduction_band_Å3": {"HSE06": 15.1, "DD-r²SCAN": 15.0, "r²SCAN": 15.5}, "slopes_of_the_formation_energy": {"meV_per_%_of_biaxial_strain": {"(0 0 1)": {"HSE06": -493, "DD-r²SCAN": -522, "r²SCAN": -512}}, "meV_per_%_of_strain_under_uniaxial_stress": {"[1 0 0]": {"HSE06": -125, "DD-r²SCAN": -135, "r²SCAN": -150}, "[1 1 0]": {"HSE06": -200, "DD-r²SCAN": -211, "r²SCAN": -223}, "[0 1 0]": {"HSE06": -200, "DD-r²SCAN": -211, "r²SCAN": -175}}}}], "levels": [{"transition": "(+1/0)", "above_the_valence_band_eV": {"HSE06": 3.55, "DD-r²SCAN": 4.15, "r²SCAN": 3.01}, "growth_of_its_distance_from_the_valence_band_meV_per_GPa": {"HSE06": 13, "DD-r²SCAN": 14, "r²SCAN": 13}, "growth_of_its_distance_from_the_conduction_band_meV_per_GPa": {"HSE06": 31, "DD-r²SCAN": 30, "r²SCAN": 29}}, {"transition": "(0/-1)", "above_the_valence_band_eV": {"HSE06": 4.05, "DD-r²SCAN": 4.66, "r²SCAN": 3.53}, "growth_of_its_distance_from_the_valence_band_meV_per_GPa": {"HSE06": 12, "DD-r²SCAN": 12, "r²SCAN": 12}, "growth_of_its_distance_from_the_conduction_band_meV_per_GPa": {"HSE06": 31, "DD-r²SCAN": 32, "r²SCAN": 30}}], "agreement_of_the_methods": "Each of the defect's volumes and slopes has 3 methods. Of the 17 that aren't close to zero, they agree on every sign, and their range is a median 5% of the largest size. They agree on the order of the charges' volumes.", "series_in_HSE06": {"hydrostatic_pressure": {"volume_change_%": [-1.5, 0.0, 1.5], "pressure_GPa": [3.27, 0.0, -3.08], "band_gap_eV": [5.761, 5.623, 5.485], "charge_+1": {"change_in_formation_energy_meV": [360, 0, -355], "the_same_at_the_conduction_band_meV": [499, 0, -492], "mean_distance_from_Al_to_its_4_nearest_Al_Å": [2.361, 2.374, 2.386]}, "charge_0": {"change_in_formation_energy_meV": [401, 0, -396], "mean_distance_from_Al_to_its_4_nearest_Al_Å": [2.304, 2.313, 2.323]}, "charge_-1": {"change_in_formation_energy_meV": [439, 0, -435], "mean_distance_from_Al_to_its_4_nearest_Al_Å": [2.256, 2.265, 2.274]}, "(+1/0)_above_the_valence_band_eV": [3.595, 3.555, 3.513], "(0/-1)_above_the_valence_band_eV": [4.084, 4.047, 4.009]}, "biaxial_strain_on_(0 0 1)": {"strain_%": [-2.0, -1.0, 0.0, 1.0, 2.0], "stress_GPa": [-10.51, -5.05, 0.0, 4.65, 8.92], "volume_change_per_unit_strain": 1.42, "band_gap_eV": [6.014, 5.84, 5.623, 5.405, 5.189], "rise_of_the_valence_top_beyond_its_mean_slope_meV": [28, -2, 0, -4, -15], "charge_+1": {"change_in_formation_energy_meV": [514, 249, 0, -268, -553], "the_same_at_the_conduction_band_meV": [905, 466, 0, -486, -987], "mean_distance_from_Al_to_its_4_nearest_Al_Å": [2.354, 2.363, 2.374, 2.384, 2.396]}, "charge_0": {"change_in_formation_energy_meV": [542, 287, 0, -314, -814], "mean_distance_from_Al_to_its_4_nearest_Al_Å": [2.291, 2.301, 2.313, 2.326, 2.342]}, "charge_-1": {"change_in_formation_energy_meV": [904, 483, 0, -500, -1018], "mean_distance_from_Al_to_its_4_nearest_Al_Å": [2.244, 2.254, 2.265, 2.276, 2.286]}, "(+1/0)_above_the_valence_band_eV": [3.583, 3.592, 3.555, 3.509, 3.294], "(0/-1)_above_the_valence_band_eV": [4.409, 4.243, 4.047, 3.861, 3.843]}, "uniaxial_stress_along_[1 0 0]_unless_another_is_named": {"strain_%": [-1.0, 0.0, 1.0], "stress_GPa": [-3.53, 0.0, 3.35], "volume_change_per_unit_strain": 0.51, "band_gap_eV": [5.698, 5.623, 5.544], "charge_+1": {"change_in_formation_energy_meV": [87, 0, -97], "the_same_at_the_conduction_band_meV": [162, 0, -176], "mean_distance_from_Al_to_its_4_nearest_Al_Å": [2.37, 2.374, 2.377]}, "charge_0": {"change_in_formation_energy_meV": [99, 0, -114], "mean_distance_from_Al_to_its_4_nearest_Al_Å": [2.309, 2.313, 2.318]}, "charge_-1": {"direction": ["[1 0 0]", null, "[1 1 0]"], "change_in_formation_energy_meV": [114, 0, -220], "mean_distance_from_Al_to_its_4_nearest_Al_Å": [2.261, 2.265, 2.269]}, "(+1/0)_above_the_valence_band_eV": [3.567, 3.555, 3.537], "(0/-1)_above_the_valence_band_eV": [4.062, 4.047, 3.942]}}, "run_times": ["HSE06 relaxation and search for lower states of the perfect supercell, in the DFT code (300 atoms): 30 s on one H100.", "HSE06 relaxation and search for lower states, in the DFT code, 4 runs (300 atoms): 31 to 43 s each on one H200.", "HSE06 relaxations and searches for lower states under strain of the perfect supercell, in the DFT code, 4 runs (300 atoms): 50 to 97 s each on one H200.", "HSE06 relaxations and searches for lower states under strain, in the DFT code (300 atoms): 178 s on one H100.", "HSE06 relaxations and searches for lower states under strain, in the DFT code, 2 runs (300 atoms): 218 to 258 s each on one H200.", "DD-r²SCAN relaxation and search for lower states of the perfect supercell, in the DFT code (300 atoms): 43 s on one H200.", "DD-r²SCAN relaxation and search for lower states, in the DFT code, 3 runs (300 atoms): 37 to 54 s each on one H200.", "r²SCAN relaxation and search for lower states of the perfect supercell, in the DFT code (300 atoms): 66 s on 16 vCPUs (AMD EPYC).", "r²SCAN relaxation and search for lower states, in the DFT code, 3 runs (300 atoms): 161 to 532 s each on 16 vCPUs (AMD EPYC)."]}